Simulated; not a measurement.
{"property": "segregation of a dopant, solute or vacancy to a planar fault", "host": "AlN", "host_structure": "wurtzite", "fault": "I1 stacking fault on (0 0 0 1)", "guest": "Ca on a site of Al, at a charge of −1", "series": ["Guests on sites of Al at the I1 stacking fault on (0 0 0 1) in wurtzite AlN"], "definition": "A segregation energy is that of the cell with the guest at a site, less that with it at the reference, 13.4 Å from the fault's middle. A negative one means that the fault binds the guest. The cell has a uniform background of opposite charge, and no free carriers. The record is for this charge alone, which needn't be the stable one. The fault is polar: in r²SCAN an electron's potential energy steps by −0.291 eV across it, as the height rises towards the cation face. So a negative guest lies 0.291 eV higher anywhere below the fault, until free carriers screen the step. Its energies are shifted to count from the crystal on the other side, with the repeated cell's own field taken out. Every method takes r²SCAN's step, so they agree more than they otherwise would.", "method": "r²SCAN, with plane waves and PAW, in a fixed periodic cell of 264 sites, in which the faults lie 27 Å apart and the guest 10.8 Å from its images. The learned potential PET-MAD, which knows no charge, relaxed 24 starts, with the guest or its neighbours pushed off each site. r²SCAN relaxed every atom, from each ideal site, shaken and without symmetry. The plane waves faded out smoothly about a cutoff of 510 eV, with Gaussian smearing of 0.01 eV, and energies are taken to zero width. The k-mesh was 2×2×1, shifted off Γ. The DFT code's search for lower electronic states ran on each final structure, and included magnetic ones. HSE06 and PBEsol repeated the main sites as single points on r²SCAN's structures, at 480 and 480 eV. The structures were scaled by 1.002 for PBEsol, which brings the pure host to that functional's own volume. There is no spin–orbit coupling, and no vibration or temperature. Neighbours are listed out to 2.30 Å, or to 1.22 times the nearest one's distance if that is more.", "known_errors": "No segregation energy has been checked against a measurement. Wider or longer cells moved ten guests' energies by 0.003 eV (3%) on average, and at most by 0.019. A search with about three times the starts, and harder shakes, changed one of 32 cases drawn at random by over 0.01 eV: an interstitial H, by 0.08. None of those guests had a lone pair.", "segregation_energy_on_the_site_nearest_the_fault's_middle_eV": {"r2SCAN": 0.137, "HSE06": 0.136, "PBEsol": 0.145}, "agreement": "The methods agree on the sign. They span 0.009, or 6% of their mean size.", "lowest_site_near_the_fault": {"height_ang": 4.04, "segregation_energy_eV": {"r2SCAN": 0.008, "HSE06": 0.006, "PBEsol": 0.013}}, "sites": [{"height_ang": -0.96, "segregation_energy_eV": {"r2SCAN": 0.137, "HSE06": 0.136, "PBEsol": 0.145}, "r2SCAN": {"without_the_guest": {"stacking": "cubic", "neighbours_ang": "3 N at 1.889, 1 N at 1.911", "bader_charge_e": 2.5}, "neighbours_ang": "3 N at 2.192, 1 N at 2.258", "move_off_the_site_ang": 0.0, "bader_charge_e": 1.41, "gap_on_a_mesh_that_misses_the_band_edges_eV": 4.53}}, {"height_ang": 1.55, "segregation_energy_eV": {"r2SCAN": 0.209, "HSE06": 0.197, "PBEsol": 0.2}, "r2SCAN": {"without_the_guest": {"stacking": "hexagonal", "neighbours_ang": "3 N at 1.893, 1 N at 1.898", "bader_charge_e": 2.5}, "neighbours_ang": "3 N at 2.190, 1 N at 2.232", "move_off_the_site_ang": 0.03, "bader_charge_e": 1.41, "gap_on_a_mesh_that_misses_the_band_edges_eV": 4.62}}, {"height_ang": -3.45, "segregation_energy_eV": {"r2SCAN": 0.367}, "r2SCAN": {"without_the_guest": {"stacking": "hexagonal", "neighbours_ang": "3 N at 1.889, 1 N at 1.899", "bader_charge_e": 2.5}, "neighbours_ang": "3 N at 2.188, 1 N at 2.231", "move_off_the_site_ang": 0.06, "bader_charge_e": 1.41, "gap_on_a_mesh_that_misses_the_band_edges_eV": 4.44}}, {"height_ang": 4.04, "segregation_energy_eV": {"r2SCAN": 0.008, "HSE06": 0.006, "PBEsol": 0.013}, "r2SCAN": {"without_the_guest": {"stacking": "hexagonal", "neighbours_ang": "3 N at 1.889, 1 N at 1.898", "bader_charge_e": 2.5}, "neighbours_ang": "3 N at 2.190, 1 N at 2.244", "move_off_the_site_ang": 0.02, "bader_charge_e": 1.41, "gap_on_a_mesh_that_misses_the_band_edges_eV": 4.77}}, {"height_ang": 11.52, "segregation_energy_eV": {"r2SCAN": 0.0}, "r2SCAN": {"without_the_guest": {"stacking": "hexagonal", "neighbours_ang": "3 N at 1.889, 1 N at 1.898", "bader_charge_e": 2.5}, "neighbours_ang": "3 N at 2.190, 1 N at 2.245", "move_off_the_site_ang": 0.02, "bader_charge_e": 1.41, "gap_on_a_mesh_that_misses_the_band_edges_eV": 4.43}}, {"height_ang": -13.41, "role": "the reference", "stands_at_eV": 0.292, "r2SCAN": {"without_the_guest": {"stacking": "hexagonal", "neighbours_ang": "3 N at 1.889, 1 N at 1.898", "bader_charge_e": 2.5}, "neighbours_ang": "3 N at 2.190, 1 N at 2.245", "move_off_the_site_ang": 0.02, "bader_charge_e": 1.41, "gap_on_a_mesh_that_misses_the_band_edges_eV": 4.38}}], "clean_fault_r2SCAN": {"energy_mJ_per_m2": 105, "expansion_along_the_normal_ang": 0.036, "volume_for_each_site_ang3": 10.42}, "perfect_crystal_r2SCAN": {"space_group": "P6_3mc (186)", "unstrained_cell_to_which_the_indices_refer": {"a_ang": 3.107, "b_ang": 3.107, "c_ang": 4.979, "alpha": 90.0, "beta": 90.0, "gamma": 120.0}, "bulk_modulus_at_fixed_shape_and_sites_GPa": 211, "unstrained_gap_eV": 4.91}, "structures_r2SCAN": {"about": "The atoms are those nearest the guest, in Å from it, with z along the fault's normal.", "cell_ang": [[9.321, -5.382, 0.0], [0.0, 10.763, 0.0], [-1.554, 0.897, 27.42]], "at_a_height_of_-0.96_ang": ["Ca 0.000 0.000 0.000", "N 0.000 2.085 -0.679", "N -1.805 -1.042 -0.679", "N 1.806 -1.042 -0.679", "N 0.000 0.000 2.258", "N 0.000 0.000 -3.026", "Al 0.000 1.851 -2.498", "Al -1.603 -0.926 -2.498", "Al 1.603 -0.925 -2.498", "Al -1.569 0.906 2.584", "Al 1.569 0.906 2.584", "Al 0.000 -1.812 2.584", "Al 1.561 2.746 -0.005", "Al 3.158 -0.022 -0.005", "Al -1.598 -2.724 -0.005", "Al 1.598 -2.724 -0.005", "Al -3.158 -0.022 -0.005", "Al -1.560 2.746 -0.005"], "at_the_reference": ["Ca 0.000 0.000 0.000", "N 1.807 1.044 -0.663", "N 0.000 -2.087 -0.663", "N -1.807 1.044 -0.663", "N 0.000 0.000 2.245", "N 0.000 0.000 -3.007", "Al 1.603 0.926 -2.480", "Al 0.000 -1.851 -2.480", "Al -1.603 0.926 -2.480", "Al 1.568 0.905 2.578", "Al 0.000 -1.810 2.578", "Al -1.568 0.905 2.578", "Al 1.603 2.720 0.018", "Al 3.157 0.028 0.018", "Al -1.554 -2.748 0.018", "Al 1.554 -2.748 0.018", "Al -3.157 0.028 0.018", "Al -1.603 2.720 0.018"]}, "run_times": ["r²SCAN relaxation of the perfect crystal, in the DFT code (4 atoms): 10 s on 8 vCPUs (AMD EPYC).", "r²SCAN relaxation of a fault, with single points of it and of the perfect crystal, in the DFT code, 2 runs (22 to 38 atoms): 43 to 101 s each on 16 vCPUs (AMD EPYC).", "a search of a guest's sites and forms on the learned potential PET-MAD (264 atoms): 181 s on 16 vCPUs (AMD EPYC).", "r²SCAN runs of the wide cell without a guest, in the DFT code, 2 runs (264 atoms): 23 to 72 s each on 16 vCPUs (AMD EPYC, Intel Xeon).", "r²SCAN relaxation and single point of a guest at one site, in the DFT code, 6 runs (264 atoms): 177 to 524 s each on 16 vCPUs (AMD EPYC, Intel Xeon).", "HSE06 single points on r²SCAN's structures, in the DFT code (264 atoms): 2,277 s on 32 vCPUs (AMD EPYC 9755).", "PBEsol search for the perfect crystal's volume, in the DFT code (4 atoms): 4 s on 8 vCPUs (AMD EPYC).", "PBEsol single points on r²SCAN's structures, in the DFT code, 4 runs (264 atoms): 93 to 391 s each on 16 vCPUs (AMD EPYC, Intel Xeon)."]}